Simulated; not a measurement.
{"series": "Adsorption of compounds of Mo on amorphous HfO₂ with 6.7 F per nm²", "what_changes": "the ligands", "about": "These values are gathered from the members' own records, and the series may have further members that aren't given here. A pair of members is compared in the methods that have both. The methods disagree on it if two put it in opposite orders, each by more than any stated margin, and it's otherwise too close to tell if one is within that margin. Signs are counted likewise. A percentage is null where the mean size is within the margin. Agreement between methods doesn't show that they're right.", "quantities": [{"quantity": "adsorption energy, in eV", "methods_and_checks": ["Plane-wave PAW DFT, with one adsorbate in a periodic slab's cell. A learned potential proposed the poses, r²SCAN+rVV10 relaxed the best, and the other functionals took its lowest structure, which they relaxed again on metals and left as it was elsewhere, so another form may be lower in them. Each value is for the lowest structure found in which the adsorbate stays whole, counted from the clean slab and the free adsorbate, and is negative for binding. A member that reacted in every start, or in effect in its lowest structure, is missing. Reactions weren't searched for and no barrier was calculated, so a member with no remark on a lower product may be only metastable too. Members can also differ in their cell, as each one's coverage shows, and unlike surfaces in their slab's thickness and in how fully they're ended."], "members": [{"member": "MoO2Cl2", "note": "0.8 per nm²; O bonded to the surface's Hf at 2.28 Å, reaching below the outermost atoms; counted from a metastable form of the clean slab; the search also met a lower product of a reaction, at -1.67 eV in r²SCAN+rVV10; its class is unchecked against measurements", "r²SCAN+rVV10": -1.47, "rev-vdW-DF2": -1.12, "RPBE-D3": -0.9, "HSE06-D3": -1.45, "ωB97M-V": -1.29}, {"member": "MoCl5", "note": "0.8 per nm²; Mo bonded to the surface's O at 1.77 Å, with 3 Hf–O and 1 Hf–F bonds of the slab opened, reaching below the outermost atoms; counted from a metastable form of the clean slab; its class is unchecked against measurements", "r²SCAN+rVV10": -2.09, "rev-vdW-DF2": -1.5, "RPBE-D3": -1.25, "HSE06-D3": -2.2, "ωB97M-V": -2.32}, {"member": "MoF6", "note": "0.8 per nm²; Mo bonded to the surface's O at 1.77 Å, with 3 Hf–O bonds of the slab opened, reaching below the outermost atoms; counted from a metastable form of the clean slab; its class is unchecked against measurements", "r²SCAN+rVV10": -1.72, "rev-vdW-DF2": -1.06, "RPBE-D3": -0.69, "HSE06-D3": -1.49, "ωB97M-V": -1.72}, {"member": "Mo(CO)6", "note": "0.8 per nm²; O bonded to the surface's Hf at 2.38 Å; counted from a metastable form of the clean slab; its class is unchecked against measurements", "r²SCAN+rVV10": -0.98, "rev-vdW-DF2": -0.7, "RPBE-D3": -0.64, "HSE06-D3": -1.0, "ωB97M-V": -0.96}], "agreement": {"margin": 0.05, "all methods": {"on_each_member's_sign": {"agree": 4, "disagree": 0}, "on_each_pair's_order": {"agree": 4, "disagree": 1, "too_close_to_tell": 1}}, "rev-vdW-DF2 against r²SCAN+rVV10": {"on_each_member's_sign": {"agree": 4, "disagree": 0}, "on_each_pair's_order": {"agree": 5, "disagree": 1}, "mean_difference": 0.47, "mean_absolute_difference_as_percent_of_the_mean_size": 30.0, "mean_absolute_difference_in_changes_between_members_as_percent_of_their_mean_size": 38.5}, "RPBE-D3 against r²SCAN+rVV10": {"on_each_member's_sign": {"agree": 4, "disagree": 0}, "on_each_pair's_order": {"agree": 4, "disagree": 1, "too_close_to_tell": 1}, "mean_difference": 0.695, "mean_absolute_difference_as_percent_of_the_mean_size": 44.4, "mean_absolute_difference_in_changes_between_members_as_percent_of_their_mean_size": 65.4}, "HSE06-D3 against r²SCAN+rVV10": {"on_each_member's_sign": {"agree": 4, "disagree": 0}, "on_each_pair's_order": {"agree": 5, "disagree": 0, "too_close_to_tell": 1}, "mean_difference": 0.03, "mean_absolute_difference_as_percent_of_the_mean_size": 6.1, "mean_absolute_difference_in_changes_between_members_as_percent_of_their_mean_size": 29.6}, "ωB97M-V against r²SCAN+rVV10": {"on_each_member's_sign": {"agree": 4, "disagree": 0}, "on_each_pair's_order": {"agree": 6, "disagree": 0}, "mean_difference": -0.0075, "mean_absolute_difference_as_percent_of_the_mean_size": 6.9, "mean_absolute_difference_in_changes_between_members_as_percent_of_their_mean_size": 34.9}}}]}